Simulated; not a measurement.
{"conductor": "MoSi2 (C11b)", "fault": "antiphase boundary on (1 1 0), with the vector 1/3[0 0 1]", "method": "Plane-wave PAW DFT, in r²SCAN, in a periodic cell.", "no_result": "This antiphase boundary isn't stable in r²SCAN: as the cell relaxed, its two sides slid by 1.3 Å, into the stacking fault with the vector 1/4[1 -1 1].", "run_times": ["r²SCAN relaxation of the bulk, in the DFT code (3 atoms): 53 s on 16 vCPUs (AMD EPYC).", "r²SCAN relaxation of the faulted cell, in the DFT code (54 atoms): 13 s on one H200.", "r²SCAN single points of the grains' perfect crystals, in the DFT code, 2 runs (3 atoms): 9 to 13 s each on one H200.", "r²SCAN single point of the bicrystal, in the DFT code (54 atoms): 35 s on one H200.", "PBEsol relaxation of the bulk, in the DFT code (3 atoms): 36 s on 16 vCPUs (AMD EPYC).", "PBEsol single point of the bicrystal, in the DFT code (54 atoms): 26 s on one H200.", "PBEsol single points of the grains' perfect crystals, in the DFT code (3 atoms): 16 s on one H200.", "RPBE relaxation of the bulk, in the DFT code (3 atoms): 35 s on 16 vCPUs (AMD EPYC).", "RPBE single point of the bicrystal, in the DFT code (54 atoms): 23 s on one H200.", "RPBE single points of the grains' perfect crystals, in the DFT code (3 atoms): 12 s on one H200.", "r²SCAN transmission in the DFT code (96 atoms): 294 s on one H200.", "PBEsol transmission in the DFT code (96 atoms): 102 s on one H200.", "LAK transmission in the DFT code (96 atoms): 1,037 s on one H200."]}